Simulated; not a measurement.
{"formula": "Rb3ScSi2O7", "space_group": "P6_3/mmc", "property": "effective masses", "method": {"name": "r²SCAN without spin–orbit coupling or phonons, as the bare bands' conductivity masses, averaged over each edge's carriers at 300 K", "program": "The DFT code and BoltzTraP2 26.3.1", "known_error": "In our tests against HSE06 with spin–orbit coupling, r²SCAN's mean masses were 8% off for the electrons of 12 semiconductors and 13% off for the holes of nine, which were mostly too light."}, "notes": ["A carrier's mass is the harmonic mean over directions.", "The distance to the next band is the least at one k-point, among the states within 0.1 eV of the edge.", "Values are capped at 50 mₑ. A heavier mass is only rough, and the interpolation's noise can make it far too light.", "The remaining notes are on the crystal's structure and ground state.", "The gap in r²SCAN is typically 20 to 30% too narrow, by our tests."], "structure": {"cell": {"a": 5.716, "c": 13.696}, "sites": [["Rb", "2b", 0, 0, 0.25], ["Rb", "4f", "1/3", "2/3", 0.6042], ["Sc", "2a", 0, 0, 0], ["Si", "4f", "1/3", "2/3", 0.1273], ["O", "2c", "1/3", "2/3", 0.25], ["O", "12k", 0.1772, 0.3544, 0.0903]], "relaxed_in": "r²SCAN", "starting_structure": "a guess, made by putting other elements into another crystal's structure, and relaxing or resizing it with learned potentials"}, "values": {"electron_mass_mₑ": 0.66, "electron_masses_by_direction_mₑ": {"in the ab plane": 0.72, "along c": 0.57}, "electron_density_of_states_mass_mₑ": 0.64, "effective_density_of_conduction_states_at_300_K_per_cm3": 1.3e+19, "conduction_bottom_at": "Γ", "distance_to_the_next_conduction_band_eV": 0.38, "hole_mass_mₑ": 2.2, "hole_masses_by_direction_mₑ": {"in the ab plane": 1.5, "along c": "over 50"}, "hole_density_of_states_mass_mₑ": 3.8, "effective_density_of_valence_states_at_300_K_per_cm3": 1.9e+20, "valence_top_at": "Γ", "distance_to_the_next_valence_band_eV": 0.0}, "ground_state": {"method": "r²SCAN", "program": "dft", "energy_above_hull_meV_per_atom": 0, "magnetic_order": "none"}, "notes_on_the_results": {"notes": ["Holes, whose edge lies at Γ: 1.49 mₑ in the ab plane and 200 along c, with a harmonic mean of 2.23. Their density-of-states mass, with all bands and valleys, is 3.82 mₑ. At the edge's own wavevector, the next band lies 0.01 eV lower. Among the states within 0.1 eV of the edge, that vertical distance falls to zero."]}, "run_times": {"this_property": ["r²SCAN single point with band energies (26 atoms, 32 k-points, bands at 16 k-points): 21 s on 4 vCPUs (Intel Xeon).", "r²SCAN single point with band energies, 5 runs (26 atoms, 32 k-points): from 8 s (bands at 46 k-points) to 62 s (bands at 320 k-points) on 16 vCPUs, summing to 1.9 min.", "BoltzTraP2, band interpolation and Boltzmann transport (26 atoms, 10 bands, 111 irreducible k-points): 10 s on 4 vCPUs (AMD EPYC).", "Together these used 32 vCPU-minutes."]}}